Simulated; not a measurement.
{"formula": "Gd2Sc2Ga2O", "space_group": "I4/mmm", "property": "orbital make-up of the electronic states", "method": {"name": "r²SCAN, with Löwdin's projections of the states", "program": "our DFT code", "known_error": "In our tests on 61 crystals, our DFT code and VASP agreed within 0.05 eV on a centre and 1 point on a share nine times in ten, but another choice of orbitals often changes a share by 10 to 60% of itself, and typically moves a centre by 0.1 eV, or by 0.3 for an early metal's d and 0.7 for a metal's p."}, "notes": ["Our DFT code projects the states on free atoms' orbitals, made orthogonal by Löwdin's method, and our own script averages over energy, so counts and shares are approximate.", "A shell's centre is the mean energy of the middle 80% of its filled states, over all its element's atoms, and its marks are the means around their 10% and 90% points. Its count includes its share of the bonds, so a formally empty shell has one too.", "What a shell has below the lowest energy that is counted, as in the 2s bands of N, O and F, is left out, so its count can be short.", "r²SCAN puts Gd's filled 4f states about 3 eV too high, and its empty ones too low.", "Energies are from the Fermi level, and states are counted down to −12 eV, or −17 for Ga 4s. A shell may have gaps between its marks, so its centre is a mean and needn't be a level. Weight in a distant band can pull a mark far out, and the centre too.", "Densities of states are of both spins, and are converged to about 5%, except beside narrow peaks and in dips. Those at the Fermi level are averaged over about 0.1 eV, so beside a steep edge they take in its tail.", "The rest of the states lies in shells that aren't named, such as most elements' outer s, or in no orbital, as between the atoms. Most metals' empty p shells aren't projected on, so their neighbours' counts and shares take in part of that weight.", "The d shells of Gd and Sc are wide enough to take in part of the neighbours' states, so their weight in the filled states and at the Fermi level can be too high.", "These states are calculated without spin–orbit coupling, which would split Gd 4f.", "The remaining notes are on the crystal's structure and ground state.", "r²SCAN can choose the wrong magnetic order in a metal."], "caution": "The crystal's structure or ground state is in some doubt; see the notes after the results.", "structure": {"cell": {"a": 4.31, "c": 15.491}, "sites": [["Gd", "4e", 0, 0, 0.1708], ["Sc", "4c", 0, 0.5, 0], ["Ga", "4e", 0, 0, 0.3725], ["O", "2a", 0, 0, 0]], "relaxed_in": "r²SCAN", "starting_structure": "a guess, made by putting other elements into another crystal's structure, and relaxing or resizing it with learned potentials"}, "values": {"filled_shells": {"Gd 5d": {"electrons_per_atom": 2.0, "centre_eV": -1.73, "lower_mark_eV": -6.0, "upper_mark_eV": -0.3}, "Gd 4f": {"electrons_per_atom": 7.0, "centre_eV": -5.44, "lower_mark_eV": -5.5, "upper_mark_eV": -5.4}, "Sc 3d": {"electrons_per_atom": 1.7, "centre_eV": -2.32, "lower_mark_eV": -6.4, "upper_mark_eV": -0.4}, "Ga 4s": {"electrons_per_atom": 1.2, "centre_eV": -6.11, "lower_mark_eV": -7.2, "upper_mark_eV": -4.5}, "Ga 4p": {"electrons_per_atom": 2.6, "centre_eV": -1.38, "lower_mark_eV": -3.0, "upper_mark_eV": -0.5}, "O 2p": {"electrons_per_atom": 4.9, "centre_eV": -6.25, "lower_mark_eV": -7.1, "upper_mark_eV": -5.5}}, "states_at_the_fermi_level_per_eV_per_atom": 0.34, "mean_states_per_eV_per_atom_in_ranges_from_the_fermi_level": {"−1.5 to 0 eV": 0.74, "−0.3 to 0 eV": 0.39, "0 to 0.3 eV": 0.33, "0 to 1.5 eV": 0.74}, "shares_at_the_fermi_level_percent": {"Gd 5d": 52, "Ga 4p": 26, "Sc 3d": 14, "Gd 4f": 2, "Ga 4s": 1, "O 2p": 1, "the rest": 5}, "states_at_the_fermi_level_per_eV_per_atom_of_its_element": {"Gd 5d": 0.62, "Gd 4f": 0.022, "Sc 3d": 0.17, "Ga 4s": 0.011, "Ga 4p": 0.31, "O 2p": 0.018}}, "ground_state": {"method": "r²SCAN", "program": "our DFT code", "energy_above_hull_meV_per_atom": 0, "magnetic_order": "antiferromagnetic", "kind_of_order_is_decided_in_this_method": false}, "notes_on_the_results": {"notes": ["Within 1.5 eV of the Fermi level the density of states, per eV and atom and averaged over about 0.1 eV, is highest (2.53) at the upper end of that range. Within 1.5 eV of the Fermi level it is lowest (0.28) at +0.30 eV.", "The remaining notes are on the crystal's structure and ground state.", "The magnetic order is undecided, since the lowest states are too close to rank with confidence."]}, "run_times": {"this_property": ["Our DFT code, r²SCAN single point with density of states (14 atoms, 192 k-points, 1,125-point k-mesh for the density of states, spin-polarised): 47 s on 16 vCPUs (Intel Xeon)."]}}